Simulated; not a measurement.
{"material": "P6₃/mmc MoSe₂(0001) on I4₁/amd ZrSiO₄(100)", "family": "junctions of semiconductors and insulators", "design": {"substrate": "ZrSiO4", "film": "MoSe2", "fit": 1}, "method": "One abrupt interface between two stoichiometric slabs in vacuum, at 0 K, with the film strained to the substrate. Indices are on the axes of each space group's standard setting. Each crystal was relaxed beforehand in r²SCAN+rVV10 in VASP. The learned potential PET-MAD ranked its faces and endings, and with D3 chose the arrangement, and but for magnetic metals and some other magnets set the film's thinning and inner displacements and each slab's far face, which DFT holds as they are. r²SCAN+rVV10 in our DFT code (PAW, 480 eV, dipole correction) relaxed up to 6 Å on each side of the interface, and the same atoms of each slab alone, for up to three pairs of endings. The values are those of the pair with the highest work of separation less the cost of its two cuts, which is the potential's less what the bare slabs gain in DFT. Band edges are those of the unstrained bulk crystals in HSE06, plus any spin–orbit shift from r²SCAN in VASP, lined up by the atoms' potentials in each slab's middle, and followed to the interface along any field there.", "check_against_measurements": {"summary": "The valence offsets were compared with published measurements on 103 pairs, whatever face was measured, and the conduction offsets on 40, many of them derived from measured gaps. They were 0.91 and 0.93 eV off (root mean square). Half of the valence offsets were within 0.38 eV, but 19 missed by over 1 eV, and the worst by 3.9 eV. Sorted afterwards, those with a face that is said to be made neutral by a partly filled plane, or with a warning of a field, did no better than predicting no change, and those with a gap of over 6 eV were about 1.2 eV off. The work and the dipole are unchecked. About a fifth of the library was added after this comparison: most of its magnets, ordered alloys and semimetals, every crystal of over 24 atoms, and those with Pr, Nd or a noble gas.", "properties": {"valence offset": {"bar": "missed, with a mean error in a change of 0.92 eV, against a bar of 0.35 and 1.76 for predicting no change", "least_change_taken_as_resolved": "0.95 eV"}, "conduction offset": {"bar": "missed, with a mean error in a change of 0.70 eV, against a bar of 0.35 and 1.42 for predicting no change", "least_change_taken_as_resolved": "0.95 eV"}}}, "warnings": ["Nothing tests how far the two crystals would react in time, or whether this interface could be grown. Other faces, endings or oxygen contents can give very different values."], "caution": "Some of these results are doubtful; see the notes after them.", "substrate": {"formula": "ZrSiO4", "space_group": "I4_1/amd", "lattice_lengths_A": [6.605, 6.605, 5.99], "face": "(100)", "cells_in_the_ending": 1, "outer_planes_before_relaxing": "O₂, Zr₂Si₂O₄ at 1.2 Å, O₂ at 2.4 Å", "on_the_relaxed_bare_face": "each element's outermost atom lies at a depth of 0.0 Å for O, 1.1 Å for Si and 1.2 Å for Zr", "hse06_gap_eV": 6.49, "r2scan_rvv10_gap_without_spin_orbit_coupling_eV": 5.27, "spin_orbit_coupling_included": true, "bare_ionisation_energy_eV": 9.0, "bare_electron_affinity_eV": 2.51}, "film": {"formula": "MoSe2", "space_group": "P6_3/mmc", "lattice_lengths_A": [3.31, 3.31, 13.126], "face": "(0001)", "cells_in_the_ending": 1, "outer_planes_before_relaxing": "Se, Mo at 1.7 Å", "on_the_relaxed_bare_face": "each element's outermost atom lies at a depth of 0.0 Å for Se and 1.6 Å for Mo", "note": "The lattice lengths are the unstrained crystal's, and the bare levels the strained film's.", "hse06_gap_eV": 1.4, "r2scan_rvv10_gap_without_spin_orbit_coupling_eV": 1.0, "spin_orbit_coupling_included": true, "bare_ionisation_energy_eV": 5.48, "bare_electron_affinity_eV": 4.08}, "fit": "4 cells of MoSe₂(0001) on 1 of ZrSiO₄(100), with [1-100] along [001], in 39.6 Å² and 120 atoms; the film is strained by +4.5% and −0.2% in the plane and −0.8% along its normal", "values": {"valence_offset_eV": 3.29, "conduction_offset_eV": -1.8, "work_of_separation_J_per_m2": 0.4, "shortest_distance_across_A": 2.97, "interface_dipole_eV": -0.23, "alignment": "straddling (type I), with the lower conduction edge in MoSe₂ and the higher valence edge in MoSe₂"}, "standard_errors": {}, "definitions": {"valence_offset_eV": "The film's valence edge less the substrate's.", "conduction_offset_eV": "The film's conduction edge less the substrate's.", "work_of_separation_J_per_m2": "The energy to part the interface into two relaxed slabs, with the film still strained.", "shortest_distance_across_A": "The shortest distance between an atom of the substrate and one of the film.", "interface_dipole_eV": "How far joining raises the film's levels against the substrate's, from where a common vacuum level puts them."}, "search": ["the learned potential PET-MAD, with D3's dispersion, relaxed 32 placings, and has a work of separation of 0.50 J/m² for this one", "ZrSiO₄ ends, before relaxing and in one cell of its face, in O₂, Zr₂Si₂O₄ at 1.2 Å, O₂ at 2.4 Å", "MoSe₂ ends, before relaxing and in one cell of its face, in Se, Mo at 1.7 Å"], "other_endings": [], "bonding": "shortest distance across 2.97 Å (Se–O, the film's atom first); contacts within 1.17 times their covalent radii and 0.7 Å of both atoms' shortest: none", "structure": {"cell_A": [[5.99, 0.0, 0.0], [0.0, 6.605, 0.0], [0.0, 0.0, 57.6]], "symbols": "O O Zr Zr Si Si O O O O O O O O Zr Zr Si Si O O O O O O O O Zr Zr Si Si O O O O O O O O Zr Zr Si Si O O O O O O O O Zr Zr Si Si O O O O O O O O Zr Zr Si Si O O O O O O Se Mo Se Se Mo Se Se Mo Se Se Mo Se Se Mo Se Se Mo Se Se Mo Se Se Mo Se Se Mo Se Se Mo Se Se Mo Se Se Mo Se Se Mo Se Se Mo Se Se Mo Se Se Mo Se", "substrate_atoms": 72, "positions_from_the_learned_potential_A": [[4.75, 3.3, 6.78], [5.73, 6.6, 6.78], [1.43, 6.6, 8.0], [3.07, 3.3, 8.0], [5.96, 3.3, 7.84], [4.52, 6.6, 7.84], [1.11, 2.11, 7.83], [3.39, 1.19, 7.83], [1.11, 4.49, 7.82], [3.39, 5.41, 7.82], [5.5, 6.6, 9.19], [4.98, 3.3, 9.19], [1.9, 6.6, 10.04], [2.59, 3.3, 10.04], [4.51, 3.3, 11.25], [5.97, 6.61, 11.25], [2.99, 6.6, 11.25], [1.51, 3.3, 11.26], [4.06, 5.38, 11.26], [0.44, 4.52, 11.26], [4.06, 1.22, 11.26], [0.44, 2.08, 11.26], [2.57, 3.3, 12.47], [1.92, 0.0, 12.47], [4.92, 3.3, 13.34], [5.57, 0.0, 13.34], [1.5, 0.0, 14.56], [2.99, 3.3, 14.56], [0.0, 3.3, 14.56], [4.49, 0.0, 14.56], [1.07, 2.08, 14.56], [3.42, 1.22, 14.56], [1.07, 4.52, 14.56], [3.42, 5.39, 14.56], [5.57, 0.0, 15.78], [4.92, 3.3, 15.78], [1.92, 0.0, 16.64], [2.57, 3.3, 16.64], [4.49, 3.3, 17.86], [0.0, 0.0, 17.86], [2.99, 0.0, 17.86], [1.5, 3.3, 17.86], [4.07, 5.39, 17.86], [0.42, 4.52, 17.86], [4.07, 1.22, 17.86], [0.42, 2.08, 17.86], [2.57, 3.3, 19.08], [1.92, 0.0, 19.08], [4.92, 3.3, 19.95], [5.57, 0.0, 19.95], [1.51, 6.61, 21.14], [2.98, 3.3, 21.15], [5.98, 3.3, 21.16], [4.5, 6.6, 21.16], [1.06, 2.08, 21.16], [3.43, 1.22, 21.16], [1.06, 4.52, 21.16], [3.43, 5.38, 21.16], [5.58, 6.6, 22.38], [4.9, 3.3, 22.39], [1.97, 6.6, 23.22], [2.52, 3.3, 23.23], [4.44, 3.3, 24.42], [0.05, 6.6, 24.4], [2.97, 6.6, 24.53], [1.53, 3.3, 24.56], [4.1, 5.41, 24.56], [0.4, 4.49, 24.59], [4.1, 1.19, 24.56], [0.4, 2.1, 24.59], [2.73, 3.29, 25.64], [1.78, 6.6, 25.62], [0.01, 1.62, 50.82], [1.02, 6.57, 49.19], [0.01, 1.62, 47.56], [1.05, 6.57, 44.32], [0.04, 1.61, 42.68], [1.05, 6.57, 41.05], [0.04, 1.62, 37.79], [1.05, 6.57, 36.16], [0.04, 1.62, 34.52], [1.99, 1.65, 31.33], [0.97, 3.3, 29.71], [1.97, 1.65, 28.08], [0.01, 4.92, 50.82], [1.02, 3.27, 49.19], [0.01, 4.92, 47.56], [1.05, 3.26, 44.32], [0.04, 4.92, 42.68], [1.05, 3.27, 41.05], [0.04, 4.92, 37.79], [1.05, 3.27, 36.16], [0.04, 4.92, 34.52], [1.99, 4.95, 31.33], [0.97, 6.6, 29.7], [1.97, 4.94, 28.08], [3.0, 3.27, 50.82], [4.02, 1.62, 49.19], [3.0, 3.27, 47.56], [4.05, 1.61, 44.32], [3.03, 3.27, 42.68], [4.05, 1.62, 41.05], [3.03, 3.27, 37.79], [4.04, 1.62, 36.16], [3.03, 3.27, 34.52], [4.96, 3.3, 31.31], [3.95, 4.95, 29.68], [4.98, 3.3, 28.04], [3.0, 6.57, 50.82], [4.02, 4.92, 49.19], [3.0, 6.57, 47.56], [4.05, 4.92, 44.32], [3.03, 6.57, 42.68], [4.05, 4.92, 41.05], [3.03, 6.57, 37.79], [4.04, 4.92, 36.16], [3.03, 6.57, 34.52], [4.96, 6.6, 31.31], [3.95, 1.65, 29.68], [4.98, 6.6, 28.04]], "relaxed_positions_A": [[4.75, 3.3, 6.78], [5.73, 6.6, 6.78], [1.43, 6.6, 8.0], [3.07, 3.3, 8.0], [5.96, 3.3, 7.84], [4.52, 6.6, 7.84], [1.11, 2.11, 7.83], [3.39, 1.19, 7.83], [1.11, 4.49, 7.82], [3.39, 5.41, 7.82], [5.5, 6.6, 9.19], [4.98, 3.3, 9.19], [1.9, 6.6, 10.04], [2.59, 3.3, 10.04], [4.51, 3.3, 11.25], [5.97, 6.61, 11.25], [2.99, 6.6, 11.25], [1.51, 3.3, 11.26], [4.06, 5.38, 11.26], [0.44, 4.52, 11.26], [4.06, 1.22, 11.26], [0.44, 2.08, 11.26], [2.57, 3.3, 12.47], [1.92, 0.0, 12.47], [4.92, 3.3, 13.34], [5.57, 0.0, 13.34], [1.5, 0.0, 14.56], [2.99, 3.3, 14.56], [0.0, 3.3, 14.56], [4.49, 0.0, 14.56], [1.07, 2.08, 14.56], [3.42, 1.22, 14.56], [1.07, 4.52, 14.56], [3.42, 5.39, 14.56], [5.57, 0.0, 15.78], [4.92, 3.3, 15.78], [1.92, 0.0, 16.64], [2.57, 3.3, 16.64], [4.49, 3.3, 17.86], [0.0, 0.0, 17.86], [2.99, 0.0, 17.86], [1.5, 3.3, 17.86], [4.07, 5.39, 17.86], [0.42, 4.52, 17.86], [4.07, 1.22, 17.86], [0.42, 2.08, 17.86], [2.57, 3.3, 19.08], [1.92, 0.0, 19.08], [4.92, 3.3, 19.95], [5.57, 0.0, 19.95], [1.51, 6.6, 21.16], [2.98, 3.3, 21.17], [5.98, 3.3, 21.17], [4.5, 6.6, 21.16], [1.06, 2.08, 21.16], [3.43, 1.22, 21.16], [1.06, 4.52, 21.16], [3.43, 5.38, 21.16], [5.58, 6.6, 22.38], [4.89, 3.3, 22.39], [1.98, 6.6, 23.21], [2.51, 3.3, 23.23], [4.44, 3.3, 24.44], [0.05, 6.6, 24.43], [2.96, 6.6, 24.54], [1.52, 3.3, 24.55], [4.09, 5.41, 24.57], [0.39, 4.49, 24.58], [4.09, 1.19, 24.57], [0.39, 2.11, 24.58], [2.72, 3.3, 25.62], [1.76, 6.6, 25.61], [0.06, 1.64, 50.84], [1.07, 6.6, 49.21], [0.06, 1.64, 47.58], [1.1, 6.59, 44.34], [0.09, 1.64, 42.7], [1.1, 6.59, 41.07], [0.09, 1.64, 37.82], [1.1, 6.6, 36.18], [0.09, 1.64, 34.54], [2.02, 1.65, 31.32], [0.99, 3.3, 29.69], [1.99, 1.65, 28.06], [0.06, 4.94, 50.84], [1.07, 3.29, 49.21], [0.06, 4.94, 47.58], [1.1, 3.29, 44.34], [0.09, 4.94, 42.7], [1.1, 3.29, 41.07], [0.09, 4.95, 37.82], [1.1, 3.3, 36.18], [0.09, 4.95, 34.54], [2.02, 4.95, 31.32], [1.0, 6.6, 29.69], [1.99, 4.95, 28.06], [3.06, 3.29, 50.84], [4.07, 1.64, 49.21], [3.05, 3.29, 47.58], [4.1, 1.64, 44.34], [3.09, 3.29, 42.7], [4.1, 1.64, 41.07], [3.08, 3.3, 37.82], [4.09, 1.64, 36.18], [3.08, 3.3, 34.54], [4.98, 3.3, 31.29], [3.98, 4.95, 29.65], [5.01, 3.3, 28.02], [3.06, 6.6, 50.84], [4.07, 4.94, 49.21], [3.05, 6.59, 47.58], [4.1, 4.94, 44.34], [3.09, 6.59, 42.7], [4.1, 4.94, 41.07], [3.08, 6.6, 37.82], [4.09, 4.95, 36.18], [3.08, 6.6, 34.54], [4.99, 6.6, 31.29], [3.98, 1.65, 29.65], [5.02, 6.6, 28.01]], "largest_force_eV_per_A": 0.036}, "notes_on_the_results": {"warnings": ["The joined cell has rearranged, moving an atom of Se in MoSe₂ by 1.9 Å, and another search could end elsewhere.", "Alone, the slab of MoSe₂ has rearranged, moving an atom of Se by 1.9 Å, much as in the joined cell. Its bare levels are that slab's, and the work is measured against it."]}, "run_times": ["structure search with the learned potential PET-MAD and D3 (120 atoms): 255 s on 16 vCPUs (Intel Xeon).", "r²SCAN+rVV10 potentials and edges of a bulk crystal in our DFT code, 2 runs (6 to 12 atoms): 5 s each on 16 vCPUs (AMD EPYC).", "HSE06 band edges of a bulk crystal in our DFT code, 2 runs (6 to 12 atoms): 9 s each on 16 vCPUs (AMD EPYC).", "r²SCAN+rVV10 relaxation of a slab in our DFT code, 3 runs (48 to 120 atoms): 81 to 641 s each on 16 vCPUs (AMD EPYC).", "r²SCAN+rVV10 single point of a slab in our DFT code, 3 runs (48 to 120 atoms): 35 to 164 s each on 16 vCPUs (AMD EPYC)."]}